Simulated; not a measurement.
{"formula": "Y8GeBi3Te4", "space_group": "R-3m", "property": "orbital make-up of the electronic states", "method": {"name": "r²SCAN+rVV10, with Löwdin's projections of the states", "program": "our DFT code", "known_error": "In our tests on 61 crystals, our DFT code and VASP agreed within 0.05 eV on a centre and 1 point on a share nine times in ten, but another choice of orbitals often changes a share by 10 to 60% of itself, and typically moves a centre by 0.1 eV, or by 0.3 for an early metal's d and 0.7 for a metal's p."}, "notes": ["Our DFT code projects the states on free atoms' orbitals, made orthogonal by Löwdin's method, and our own script averages over energy, so counts and shares are approximate.", "A shell's centre is the mean energy of the middle 80% of its filled states, over all its element's atoms, and its marks are the means around their 10% and 90% points. Its count includes its share of the bonds, so a formally empty shell has one too.", "Energies are from the Fermi level, and states are counted down to −17 eV. A shell may have gaps between its marks, so its centre is a mean and needn't be a level. Weight in a distant band can pull a mark far out, and the centre too.", "Densities of states are of both spins, and are converged to about 5%, except beside narrow peaks and in dips. Those at the Fermi level are averaged over about 0.1 eV, so beside a steep edge they take in its tail.", "The rest of the states lies in shells that aren't named, such as most elements' outer s, or in no orbital, as between the atoms. Most metals' empty p shells aren't projected on, so their neighbours' counts and shares take in part of that weight.", "The d shell of Y is wide enough to take in part of the neighbours' states, so its weight in the filled states and at the Fermi level can be too high.", "These states are calculated without spin–orbit coupling, which would split Bi 6p and Te 5p."], "structure": {"cell": {"a": 8.742, "c": 21.353}, "sites": [["Y", "6c", 0, 0, 0.2513], ["Y", "18h", 0.158, 0.842, 0.0779], ["Ge", "3a", 0, 0, 0], ["Bi", "9e", 0.5, 0, 0], ["Te", "3b", 0, 0, 0.5], ["Te", "9d", 0.5, 0, 0.5]], "relaxed_in": "r²SCAN+rVV10", "starting_structure": "a guess, made by putting other elements into a known structure and scaling its cell"}, "values": {"filled_shells": {"Y 4d": {"electrons_per_atom": 2.1, "centre_eV": null, "lower_mark_eV": null, "upper_mark_eV": -0.6}, "Ge 4s": {"electrons_per_atom": 1.4, "centre_eV": -8.57, "lower_mark_eV": -8.6, "upper_mark_eV": -7.7}, "Ge 4p": {"electrons_per_atom": 3.3, "centre_eV": -2.14, "lower_mark_eV": -3.7, "upper_mark_eV": -1.6}, "Bi 6s": {"electrons_per_atom": 1.6, "centre_eV": -11.48, "lower_mark_eV": -11.7, "upper_mark_eV": -11.1}, "Bi 6p": {"electrons_per_atom": 3.9, "centre_eV": -2.89, "lower_mark_eV": -4.5, "upper_mark_eV": -1.9}, "Te 5s": {"electrons_per_atom": 1.6, "centre_eV": -12.65, "lower_mark_eV": -13.0, "upper_mark_eV": -11.9}, "Te 5p": {"electrons_per_atom": 4.6, "centre_eV": -4.32, "lower_mark_eV": -5.4, "upper_mark_eV": -2.9}}, "states_at_the_fermi_level_per_eV_per_atom": 0.37, "mean_states_per_eV_per_atom_in_ranges_from_the_fermi_level": {"−1.5 to 0 eV": 0.16, "−0.3 to 0 eV": 0.3, "0 to 0.3 eV": 0.42, "0 to 1.5 eV": 0.62}, "shares_at_the_fermi_level_percent": {"Y 4d": 82, "Te 5p": 5, "Bi 6p": 5, "Ge 4p": 1, "the rest": 6}, "states_at_the_fermi_level_per_eV_per_atom_of_its_element": {"Y 4d": 0.62, "Ge 4s": 0.003, "Ge 4p": 0.082, "Bi 6s": 0.004, "Bi 6p": 0.097, "Te 5s": 0.005, "Te 5p": 0.074}}, "ground_state": {"method": "r²SCAN+rVV10", "program": "our DFT code", "energy_above_hull_meV_per_atom": 15, "magnetic_order": "none"}, "notes_on_the_results": {"notes": ["Part of Y 4d lies far down, among the s bands, which pull its lower mark down to −8.6 eV, and can pull its centre too, which comes out at −3.13 eV, so neither is given as a value.", "Within 1.5 eV of the Fermi level the density of states, per eV and atom and averaged over about 0.1 eV, is highest (1.17) at the upper end of that range. Within 1.5 eV of the Fermi level it is lowest (0.056) at −1.05 eV."]}, "run_times": {"this_property": ["Our DFT code, r²SCAN+rVV10 single point with density of states (16 atoms, 5×5×5 k-mesh, 9×9×9 k-mesh for the density of states): 78 s on 16 vCPUs (Intel Xeon)."]}}